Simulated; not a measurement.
{"series": "Adsorption of ethyl compounds, EtX, on Si(111), with one CH₃ on each top Si atom", "what_changes": "the head group X", "about": "These values are gathered from the members' own records, and the series may have further members that aren't given here. A pair of members is compared in the methods that have both. The methods disagree on it if two put it in opposite orders, each by more than any stated margin, and it's otherwise too close to tell if one is within that margin. Signs are counted likewise. A percentage is null where the mean size is within the margin. Agreement between methods doesn't show that they're right.", "quantities": [{"quantity": "adsorption energy, in eV", "methods_and_checks": ["Plane-wave PAW DFT, with one adsorbate in a periodic slab's cell. A learned potential proposed the poses, r²SCAN+rVV10 relaxed the best, and the other functionals took its lowest structure, which they relaxed again on metals and left as it was elsewhere, so another form may be lower in them. Each value is for the lowest structure found in which the adsorbate stays whole, counted from the clean slab and the free adsorbate, and is negative for binding. A member that reacted in every start, or in effect in its lowest structure, is missing. Reactions weren't searched for and no barrier was calculated, so a member with no remark on a lower product may be only metastable too. Members can also differ in their cell, as each one's coverage shows, and unlike surfaces in their slab's thickness and in how fully they're ended."], "members": [{"member": "C2H6", "note": "0.9 per nm²; no bond to the surface; its class is unchecked against measurements", "r²SCAN+rVV10": -0.16, "rev-vdW-DF2": -0.15, "RPBE-D3": -0.17, "HSE06-D3": -0.17, "ωB97M-V": -0.18}, {"member": "EtOH", "note": "0.9 per nm²; no bond to the surface; its class is unchecked against measurements", "r²SCAN+rVV10": -0.24, "rev-vdW-DF2": -0.21, "RPBE-D3": -0.22, "HSE06-D3": -0.22, "ωB97M-V": -0.25}, {"member": "EtSH", "note": "0.9 per nm²; no bond to the surface; its class is unchecked against measurements", "r²SCAN+rVV10": -0.26, "rev-vdW-DF2": -0.24, "RPBE-D3": -0.26, "HSE06-D3": -0.28, "ωB97M-V": -0.29}], "agreement": {"margin": 0.05, "all methods": {"on_each_member's_sign": {"agree": 3, "disagree": 0}, "on_each_pair's_order": {"agree": 1, "disagree": 0, "too_close_to_tell": 2}}, "rev-vdW-DF2 against r²SCAN+rVV10": {"on_each_member's_sign": {"agree": 3, "disagree": 0}, "on_each_pair's_order": {"agree": 2, "disagree": 0, "too_close_to_tell": 1}, "mean_difference": 0.02, "mean_absolute_difference_as_percent_of_the_mean_size": 9.1, "mean_absolute_difference_in_changes_between_members_as_percent_of_their_mean_size": 20.0}, "RPBE-D3 against r²SCAN+rVV10": {"on_each_member's_sign": {"agree": 3, "disagree": 0}, "on_each_pair's_order": {"agree": 1, "disagree": 0, "too_close_to_tell": 2}, "mean_difference": 0.00333, "mean_absolute_difference_as_percent_of_the_mean_size": 4.5, "mean_absolute_difference_in_changes_between_members_as_percent_of_their_mean_size": 30.0}, "HSE06-D3 against r²SCAN+rVV10": {"on_each_member's_sign": {"agree": 3, "disagree": 0}, "on_each_pair's_order": {"agree": 1, "disagree": 0, "too_close_to_tell": 2}, "mean_difference": -0.00333, "mean_absolute_difference_as_percent_of_the_mean_size": 7.6, "mean_absolute_difference_in_changes_between_members_as_percent_of_their_mean_size": 40.0}, "ωB97M-V against r²SCAN+rVV10": {"on_each_member's_sign": {"agree": 3, "disagree": 0}, "on_each_pair's_order": {"agree": 2, "disagree": 0, "too_close_to_tell": 1}, "mean_difference": -0.02, "mean_absolute_difference_as_percent_of_the_mean_size": 9.1, "mean_absolute_difference_in_changes_between_members_as_percent_of_their_mean_size": 20.0}}}]}